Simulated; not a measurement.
{"material": "P4₂/n Hf₃Ge(110) on R3m MoS₂(0001)", "family": "metals on semiconductors and insulators", "design": {"substrate": "MoS2 R3m", "film": "Hf3Ge", "fit": 1}, "method": "One abrupt interface between two stoichiometric slabs in vacuum, at 0 K, with the film strained to the substrate. Indices are on the axes of each space group's standard setting. Each crystal was relaxed beforehand in r²SCAN+rVV10 in VASP. The learned potential PET-MAD ranked its faces and endings, and with D3 chose the arrangement, and but for magnetic metals and some other magnets set the film's thinning and inner displacements and each slab's far face, which DFT holds as they are. r²SCAN+rVV10 in our DFT code (PAW, 480 eV, dipole correction) relaxed up to 6 Å on each side of the interface, and the same atoms of each slab alone, for up to three pairs of endings. The values are those of the pair with the highest work of separation less the cost of its two cuts, which is the potential's less what the bare slabs gain in DFT. Band edges are those of the unstrained bulk crystals in HSE06, plus any spin–orbit shift from r²SCAN in VASP, lined up by the atoms' potentials in each slab's middle, and followed to the interface along any field there.", "check_against_measurements": {"summary": "The barriers were compared with published measurements on 249 pairs, whatever face was measured and with a pair's two barriers related by its measured gap, and were 0.45 eV off for electrons and 0.53 for holes (root mean square), with the largest misses on wide gaps. Their differences between two substrates under one metal beat predicting none, though for electrons only narrowly without the gaps of over 5 eV, but those between two metals on one substrate didn't: they were 0.44 eV off against 0.38, though 70% of those measured at 0.2 eV or more had the right sign. The works were compared with those of 62 pairs, mostly from liquid drops on ceramics or glass and then raised by 28% (the median by which the solid metals' calculated surface energies exceed their liquids' measured surface tensions), and were 0.76 J/m² too high on average, most of all on nitrides, SiC and diamond, and their differences were worse than predicting none (1.04 against 0.54 J/m²). The dipole is unchecked. Where two metals' barriers were calculated to differ by 0.65 eV or more, the measured difference was typically a third of that, so a ranking of metals is the calculation's, and may not hold in real contacts. The 25 electron barriers that were calculated at 0.6 eV or less, with 1.5 eV or more for holes, were 0.5 eV too low on average. About a fifth of the library was added after this comparison: most of its magnets, ordered alloys and semimetals, every crystal of over 24 atoms, and those with Pr, Nd or a noble gas. Eleven electron barriers with those metals, seven of them Cr's, were then 0.77 eV off, or 0.43 without Cr on BN, which was 2.2 eV too low. Three more were stopped unfinished.", "properties": {"electron barrier": {"bar": "missed, with an error in a change of substrate of 0.63 eV, against a bar of 0.40 and 1.31 for predicting no change", "least_change_taken_as_resolved": "0.65 eV"}, "hole barrier": {"bar": "missed, with an error in a change of substrate of 0.80 eV, against a bar of 0.40 and 1.71 for predicting no change", "least_change_taken_as_resolved": "0.8 eV"}}, "failed": {"a barrier's change between two metals on one substrate": "an error of 0.44 eV, against a bar of 0.40 and 0.38 for predicting no change", "work of separation": "an error in a change of 1.04 J/m², against a bar of 0.45 and 0.54 for predicting no change"}}, "known_limit": "Against measurements of liquid metals on crystals with a gap, this method's works of separation did worse than predicting no change. They are those of ideal, clean faces, and can be many times the measured ones, above all on diamond, SiC and nitrides. Our DFT code often warns that a k-mesh, which is shifted off Γ, lacks the crystal's symmetry. For 107 bulk crystals with that warning, the HSE06 gaps were within 0.1 eV of VASP's. Its effect on the slabs is untested.", "warnings": ["Only those faces of Hf₃Ge that have small cells were tried, so it may have one of lower energy.", "Nothing tests how far the two crystals would react in time, or whether this interface could be grown. Other faces, endings or oxygen contents can give very different values."], "substrate": {"formula": "MoS2", "space_group": "R3m", "lattice_lengths_A": [3.178, 3.178, 18.608], "face": "(0001)", "cells_in_the_ending": 1, "outer_planes_before_relaxing": "S, Mo at 1.6 Å", "on_the_relaxed_bare_face": "each element's outermost atom lies at a depth of 0.0 Å for S and 1.6 Å for Mo", "hse06_gap_eV": 1.41, "r2scan_rvv10_gap_without_spin_orbit_coupling_eV": 1.02, "spin_orbit_coupling_included": true, "bare_ionisation_energy_eV": 5.74, "bare_electron_affinity_eV": 4.33}, "film": {"formula": "Hf3Ge", "space_group": "P4_2/n", "lattice_lengths_A": [10.888, 10.888, 5.394], "face": "(110)", "cells_in_the_ending": 1, "outer_planes_before_relaxing": "Hf₄, Hf₄ at 0.5 Å, Hf₂ at 1.7 Å, Ge₂ at 2.2 Å", "on_the_relaxed_bare_face": "each element's outermost atom lies at a depth of 0.0 Å for Hf and 2.2 Å for Ge", "note": "The lattice lengths are the unstrained crystal's, and the bare levels the strained film's.", "bare_work_function_eV": 3.93}, "fit": "1 cell of Hf₃Ge(110) on 10 of MoS₂(0001), with [001] along [10-10], in 87.4 Å² and 184 atoms; the film is strained by +3.2% and +2.0% in the plane and −1.5% along its normal", "values": {"electron_barrier_eV": 0.63, "hole_barrier_eV": 0.78, "work_of_separation_J_per_m2": 2.7, "shortest_distance_across_A": 2.42, "interface_dipole_eV": -1.03}, "standard_errors": {}, "definitions": {"electron_barrier_eV": "The substrate's conduction edge less the Fermi level.", "hole_barrier_eV": "The Fermi level less the substrate's valence edge.", "work_of_separation_J_per_m2": "The energy to part the interface into two relaxed slabs, with the film still strained.", "shortest_distance_across_A": "The shortest distance between an atom of the substrate and one of the film.", "interface_dipole_eV": "How far joining raises the film's levels against the substrate's, from where a common vacuum level puts them."}, "search": ["the learned potential PET-MAD, with D3's dispersion, relaxed 32 placings of 3 pairs of endings, and has a work of separation of 2.92 J/m² for this one", "MoS₂ ends, before relaxing and in one cell of its face, in S, Mo at 1.6 Å", "Hf₃Ge ends, before relaxing and in one cell of its face, in Hf₄, Hf₄ at 0.5 Å, Hf₂ at 1.7 Å, Ge₂ at 2.2 Å"], "other_endings": ["in the same DFT with Hf₃Ge ending in Hf₄, Hf₂Ge₂ at 0.5 Å, Ge₂ at 1.1 Å, Hf₂ at 1.6 Å, which ranks 1.20 J/m² behind: electron barrier 0.53 eV, hole barrier 0.88 eV, dipole −1.21 eV and work of separation 1.38 J/m², with a bare work function of 3.65 eV for Hf₃Ge and Hf–S nearest across (its joined cell's furthest atom, of Hf, moved 0.33 Å)"], "bonding": "shortest distance across 2.42 Å (Hf–S, the film's atom first); contacts within 1.17 times their covalent radii and 0.7 Å of both atoms' shortest: Hf–S 27.4 per nm² at 2.42–2.58 Å", "structure": {"cell_A": [[0.0, 5.504, 0.0], [-15.888, 0.0, 0.0], [0.0, 0.0, 50.4]], "symbols": "S Mo S S Mo S S Mo S S Mo S S Mo S S Mo S S Mo S S Mo S S Mo S S Mo S S Mo S S Mo S S Mo S S Mo S S Mo S S Mo S S Mo S S Mo S S Mo S S Mo S S Mo S S Mo S S Mo S S Mo S S Mo S S Mo S S Mo S S Mo S S Mo S S Mo S S Mo S S Mo S S Mo S S Mo S S Mo S S Mo S S Mo S S Mo S S Mo S S Mo S Hf Hf Ge Ge Hf Hf Ge Ge Hf Hf Hf Hf Hf Hf Hf Hf Ge Ge Hf Hf Ge Ge Hf Hf Hf Hf Hf Hf Hf Hf Hf Hf Hf Hf Ge Ge Hf Hf Ge Ge Hf Hf Hf Hf Hf Hf Hf Hf Ge Ge Hf Hf Ge Ge Hf Hf Hf Hf Hf Hf Hf Hf Hf Hf", "substrate_atoms": 120, "positions_from_the_learned_potential_A": [[-11.12, 0.93, 6.86], [-11.12, 2.76, 8.41], [-11.12, 0.93, 9.97], [-12.71, 0.0, 13.0], [-12.71, 1.83, 14.56], [-12.71, 0.0, 16.11], [-12.71, 1.83, 19.21], [-11.12, 0.92, 20.76], [-12.71, 1.83, 22.31], [-11.13, 0.93, 25.27], [-11.14, 2.75, 26.83], [-11.2, 0.94, 28.51], [-12.71, 3.68, 6.86], [-12.71, 0.01, 8.41], [-12.71, 3.68, 9.97], [-14.3, 2.75, 13.0], [-14.3, 4.59, 14.56], [-14.3, 2.75, 16.11], [-14.3, 4.59, 19.21], [-12.71, 3.67, 20.76], [-14.3, 4.59, 22.31], [-12.72, 3.69, 25.28], [-12.73, 0.04, 26.83], [-12.73, 3.75, 28.47], [-7.95, 0.93, 6.86], [-7.95, 2.76, 8.41], [-7.95, 0.93, 9.97], [-9.53, 0.0, 13.0], [-9.53, 1.83, 14.56], [-9.53, 0.0, 16.11], [-9.53, 1.83, 19.21], [-7.94, 0.92, 20.76], [-9.53, 1.83, 22.31], [-7.93, 0.91, 25.28], [-7.91, 2.76, 26.8], [-7.86, 0.94, 28.48], [-9.53, 3.68, 6.86], [-9.54, 0.01, 8.41], [-9.53, 3.68, 9.97], [-11.12, 2.75, 13.0], [-11.12, 4.59, 14.56], [-11.12, 2.75, 16.11], [-11.12, 4.59, 19.21], [-9.53, 3.67, 20.76], [-11.12, 4.59, 22.31], [-9.53, 3.68, 25.29], [-9.55, 0.04, 26.79], [-9.51, 3.67, 28.44], [-4.77, 0.93, 6.86], [-4.77, 2.76, 8.41], [-4.77, 0.93, 9.97], [-6.36, 0.0, 13.0], [-6.36, 1.83, 14.56], [-6.36, 0.0, 16.11], [-6.36, 1.83, 19.21], [-4.77, 0.92, 20.76], [-6.36, 1.83, 22.31], [-4.77, 0.88, 25.26], [-4.79, 2.72, 26.81], [-4.77, 0.94, 28.5], [-6.36, 3.68, 6.86], [-6.36, 0.01, 8.41], [-6.36, 3.68, 9.97], [-7.94, 2.75, 13.0], [-7.94, 4.59, 14.56], [-7.94, 2.75, 16.11], [-7.94, 4.59, 19.21], [-6.36, 3.67, 20.76], [-7.94, 4.59, 22.31], [-6.36, 3.66, 25.25], [-6.33, 5.47, 26.83], [-6.3, 3.64, 28.5], [-1.59, 0.93, 6.86], [-1.59, 2.76, 8.41], [-1.59, 0.93, 9.97], [-3.18, 0.0, 13.0], [-3.18, 1.83, 14.56], [-3.18, 0.0, 16.11], [-3.18, 1.83, 19.21], [-1.59, 0.92, 20.76], [-3.18, 1.83, 22.31], [-1.58, 0.87, 25.28], [-1.59, 2.72, 26.77], [-1.61, 0.83, 28.46], [-3.18, 3.68, 6.86], [-3.18, 0.01, 8.41], [-3.18, 3.68, 9.97], [-4.77, 2.75, 13.0], [-4.77, 4.59, 14.56], [-4.77, 2.75, 16.11], [-4.77, 4.59, 19.21], [-3.18, 3.67, 20.76], [-4.77, 4.59, 22.31], [-3.18, 3.62, 25.25], [-3.21, 5.45, 26.81], [-3.24, 3.58, 28.43], [-14.3, 0.93, 6.86], [-14.3, 2.76, 8.41], [-14.3, 0.93, 9.97], [-0.0, 0.0, 13.0], [-0.0, 1.83, 14.56], [-15.89, 0.0, 16.11], [-0.0, 1.83, 19.21], [-14.3, 0.92, 20.76], [-15.89, 1.83, 22.31], [-14.3, 0.92, 25.27], [-14.28, 2.72, 26.84], [-14.25, 0.91, 28.55], [-0.0, 3.68, 6.86], [-0.0, 0.01, 8.41], [-0.0, 3.68, 9.97], [-1.59, 2.75, 13.0], [-1.59, 4.59, 14.56], [-1.59, 2.75, 16.11], [-1.59, 4.59, 19.21], [-0.0, 3.67, 20.76], [-1.59, 4.59, 22.31], [-15.87, 3.66, 25.29], [-15.85, 0.0, 26.82], [-15.83, 3.67, 28.5], [-5.12, 2.68, 43.53], [-13.06, 0.1, 43.54], [-7.48, 1.33, 43.35], [-15.42, 1.45, 43.35], [-7.87, 4.11, 42.76], [-15.81, 4.17, 42.76], [-2.77, 4.05, 42.8], [-10.72, 4.24, 42.79], [-2.15, 1.35, 42.39], [-10.1, 1.44, 42.39], [-5.07, 5.5, 42.16], [-13.02, 2.78, 42.16], [-4.53, 2.79, 40.64], [-12.48, 5.49, 40.65], [-7.43, 1.57, 40.58], [-15.37, 1.22, 40.57], [-6.84, 4.35, 40.21], [-14.78, 3.94, 40.22], [-1.71, 4.28, 40.21], [-9.65, 4.01, 40.21], [-2.11, 1.56, 39.63], [-10.06, 1.22, 39.63], [-4.59, 0.14, 39.09], [-12.53, 2.65, 39.09], [-8.0, 0.04, 37.92], [-0.06, 2.75, 37.92], [-6.3, 2.93, 37.83], [-14.24, 5.36, 37.84], [-11.24, 5.36, 37.49], [-3.3, 2.92, 37.49], [-9.55, 2.75, 37.4], [-1.6, 0.04, 37.4], [-12.95, 2.62, 36.2], [-5.0, 0.14, 36.21], [-15.42, 1.2, 35.72], [-7.47, 1.58, 35.72], [-15.83, 3.99, 35.16], [-7.89, 4.29, 35.16], [-10.72, 3.94, 35.11], [-2.77, 4.35, 35.11], [-10.1, 1.2, 34.82], [-2.16, 1.57, 34.81], [-13.0, 5.48, 34.63], [-5.06, 2.81, 34.64], [-12.48, 2.79, 33.02], [-4.54, 5.47, 33.03], [-15.36, 1.54, 32.96], [-7.41, 1.24, 32.96], [-14.77, 4.33, 32.59], [-6.84, 3.95, 32.59], [-9.66, 4.27, 32.63], [-1.71, 4.01, 32.61], [-10.05, 1.54, 32.15], [-2.12, 1.22, 32.15], [-12.56, 0.14, 31.44], [-4.62, 2.63, 31.48], [-15.87, 5.5, 30.24], [-7.94, 2.77, 30.24], [-14.23, 2.79, 30.29], [-6.3, 5.46, 30.28], [-3.23, 5.36, 30.14], [-11.15, 2.9, 30.15], [-1.57, 2.68, 30.01], [-9.5, 0.06, 30.02]], "relaxed_positions_A": [[-11.12, 0.93, 6.86], [-11.12, 2.76, 8.41], [-11.12, 0.93, 9.97], [-12.71, 0.0, 13.0], [-12.71, 1.83, 14.56], [-12.71, 0.0, 16.11], [-12.71, 1.83, 19.21], [-11.12, 0.92, 20.76], [-12.71, 1.83, 22.31], [-11.12, 0.95, 25.33], [-11.12, 2.74, 26.89], [-11.2, 0.94, 28.57], [-12.71, 3.68, 6.86], [-12.71, 0.01, 8.41], [-12.71, 3.68, 9.97], [-14.3, 2.75, 13.0], [-14.3, 4.59, 14.56], [-14.3, 2.75, 16.11], [-14.3, 4.59, 19.21], [-12.71, 3.67, 20.76], [-14.3, 4.59, 22.31], [-12.73, 3.69, 25.39], [-12.72, 0.07, 26.89], [-12.73, 3.76, 28.55], [-7.95, 0.93, 6.86], [-7.95, 2.76, 8.41], [-7.95, 0.93, 9.97], [-9.53, 0.0, 13.0], [-9.53, 1.83, 14.56], [-9.53, 0.0, 16.11], [-9.53, 1.83, 19.21], [-7.94, 0.92, 20.76], [-9.53, 1.83, 22.31], [-7.92, 0.94, 25.37], [-7.92, 2.81, 26.88], [-7.87, 0.95, 28.57], [-9.53, 3.68, 6.86], [-9.54, 0.01, 8.41], [-9.53, 3.68, 9.97], [-11.12, 2.75, 13.0], [-11.12, 4.59, 14.56], [-11.12, 2.75, 16.11], [-11.12, 4.59, 19.21], [-9.53, 3.67, 20.76], [-11.12, 4.59, 22.31], [-9.54, 3.71, 25.37], [-9.54, 0.06, 26.88], [-9.52, 3.67, 28.55], [-4.77, 0.93, 6.86], [-4.77, 2.76, 8.41], [-4.77, 0.93, 9.97], [-6.36, 0.0, 13.0], [-6.36, 1.83, 14.56], [-6.36, 0.0, 16.11], [-6.36, 1.83, 19.21], [-4.77, 0.92, 20.76], [-6.36, 1.83, 22.31], [-4.76, 0.89, 25.37], [-4.82, 2.75, 26.87], [-4.77, 0.98, 28.65], [-6.36, 3.68, 6.86], [-6.36, 0.01, 8.41], [-6.36, 3.68, 9.97], [-7.94, 2.75, 13.0], [-7.94, 4.59, 14.56], [-7.94, 2.75, 16.11], [-7.94, 4.59, 19.21], [-6.36, 3.67, 20.76], [-7.94, 4.59, 22.31], [-6.37, 3.69, 25.31], [-6.35, 5.46, 26.9], [-6.32, 3.65, 28.58], [-1.59, 0.93, 6.86], [-1.59, 2.76, 8.41], [-1.59, 0.93, 9.97], [-3.18, 0.0, 13.0], [-3.18, 1.83, 14.56], [-3.18, 0.0, 16.11], [-3.18, 1.83, 19.21], [-1.59, 0.92, 20.76], [-3.18, 1.83, 22.31], [-1.59, 0.89, 25.38], [-1.56, 2.73, 26.89], [-1.6, 0.81, 28.59], [-3.18, 3.68, 6.86], [-3.18, 0.01, 8.41], [-3.18, 3.68, 9.97], [-4.77, 2.75, 13.0], [-4.77, 4.59, 14.56], [-4.77, 2.75, 16.11], [-4.77, 4.59, 19.21], [-3.18, 3.67, 20.76], [-4.77, 4.59, 22.31], [-3.16, 3.64, 25.36], [-3.18, 5.46, 26.9], [-3.25, 3.57, 28.51], [-14.3, 0.93, 6.86], [-14.3, 2.76, 8.41], [-14.3, 0.93, 9.97], [0.0, 0.0, 13.0], [0.0, 1.83, 14.56], [-15.89, 0.0, 16.11], [0.0, 1.83, 19.21], [-14.3, 0.92, 20.76], [-15.89, 1.83, 22.31], [-14.32, 0.94, 25.34], [-14.31, 2.7, 26.93], [-14.22, 0.87, 28.68], [-0.0, 3.68, 6.86], [-0.0, 0.01, 8.41], [-0.0, 3.68, 9.97], [-1.59, 2.75, 13.0], [-1.59, 4.59, 14.56], [-1.59, 2.75, 16.11], [-1.59, 4.59, 19.21], [0.0, 3.67, 20.76], [-1.59, 4.59, 22.31], [-15.86, 3.67, 25.39], [-15.87, 0.03, 26.9], [-15.83, 3.66, 28.61], [-5.12, 2.65, 43.66], [-13.06, 0.07, 43.66], [-7.48, 1.3, 43.47], [-15.42, 1.42, 43.47], [-7.87, 4.08, 42.88], [-15.81, 4.14, 42.88], [-2.77, 4.02, 42.92], [-10.71, 4.21, 42.91], [-2.15, 1.32, 42.51], [-10.1, 1.41, 42.51], [-5.07, 5.47, 42.28], [-13.02, 2.75, 42.28], [-4.53, 2.76, 40.76], [-12.47, 5.46, 40.77], [-7.42, 1.54, 40.7], [-15.37, 1.19, 40.69], [-6.83, 4.32, 40.34], [-14.78, 3.91, 40.34], [-1.71, 4.24, 40.33], [-9.65, 3.98, 40.33], [-2.11, 1.53, 39.75], [-10.05, 1.19, 39.75], [-4.59, 0.11, 39.21], [-12.53, 2.62, 39.21], [-7.99, 0.01, 38.04], [-0.05, 2.72, 38.05], [-6.3, 2.9, 37.95], [-14.24, 5.33, 37.96], [-11.24, 5.33, 37.61], [-3.29, 2.89, 37.61], [-9.54, 2.71, 37.52], [-1.6, 0.01, 37.53], [-12.94, 2.59, 36.33], [-5.0, 0.11, 36.33], [-15.42, 1.17, 35.84], [-7.47, 1.54, 35.84], [-15.82, 3.96, 35.28], [-7.88, 4.26, 35.28], [-10.72, 3.9, 35.23], [-2.77, 4.32, 35.23], [-10.11, 1.18, 34.95], [-2.17, 1.54, 34.95], [-13.0, 5.44, 34.75], [-5.05, 2.78, 34.74], [-12.48, 2.78, 33.17], [-4.54, 5.46, 33.18], [-15.35, 1.5, 33.08], [-7.41, 1.23, 33.07], [-14.78, 4.3, 32.7], [-6.82, 3.94, 32.7], [-9.65, 4.24, 32.75], [-1.73, 3.97, 32.74], [-10.06, 1.52, 32.27], [-2.1, 1.19, 32.26], [-12.57, 0.09, 31.59], [-4.61, 2.58, 31.59], [-15.9, 5.49, 30.35], [-7.96, 2.78, 30.34], [-14.24, 2.75, 30.39], [-6.33, 5.49, 30.38], [-3.23, 5.34, 30.24], [-11.16, 2.89, 30.26], [-1.59, 2.69, 30.11], [-9.51, 0.06, 30.11]], "largest_force_eV_per_A": 0.026}, "run_times": ["structure search with the learned potential PET-MAD and D3 (184 atoms): 353 s on 16 vCPUs (AMD EPYC).", "r²SCAN+rVV10 potentials and edges of a bulk crystal in our DFT code (3 atoms): 9 s on 16 vCPUs (AMD EPYC).", "HSE06 band edges of a bulk crystal in our DFT code (3 atoms): 17 s on 16 vCPUs (AMD EPYC).", "r²SCAN+rVV10 relaxation of a slab in our DFT code, 6 runs (64 to 184 atoms): 95 to 3,745 s each on 16 vCPUs (AMD EPYC, Intel Xeon).", "r²SCAN+rVV10 single point of a slab in our DFT code, 2 runs (184 atoms): 294 to 366 s each on 60 vCPUs (Intel Xeon).", "r²SCAN+rVV10 single point of a slab in our DFT code, 3 runs (64 to 120 atoms): 109 to 160 s each on 16 vCPUs (AMD EPYC, Intel Xeon)."]}